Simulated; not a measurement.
{"material": "amorphous As₂₁Ga₁₃Te₆₆", "family": "chalcogenide glasses", "design": {"Ge": 0, "As": 21, "Sb": 0, "Si": 0, "Ga": 13, "chalcogens": {"Te": 100}}, "nominal_atomic_percent": {"As": 21, "Ga": 13, "Te": 66.0}, "method": "One small cell of this glass, which a learned potential quenched from the melt. r²SCAN-D3 in the DFT code relaxed the atoms without spin, in a cell whose volume the potential had set, and HSE06 was run on the result. A gap lies between a cell's highest filled and lowest empty levels at Γ. The gap without tail states leaves about four orbitals per hundred atoms out of each band. The formation energy is from the elements' crystals, with no correction. The quench is many orders of magnitude faster than any real melt's, and the glass has no hydrogen or pores, so a deposited film may be denser or lighter. This composition may crystallise or unmix when it is really melted. In tests r²SCAN-D3 lowered the potential's resting cells by 20 to 75 meV/atom, so the potential's structures are approximate.", "check_against_measurements": "None of these values has been checked against measurements.", "atoms_in_the_cell": {"As": 16, "Ga": 10, "Te": 52}, "shows_crystalline_order": false, "formation_energy_ev_per_atom": -0.026, "r2scan_gap_ev": 0.545, "r2scan_gap_without_tail_states_ev": 1.035, "hse06_gap_ev": 0.856, "hse06_gap_without_tail_states_ev": 1.388, "relaxation": {"converged": true, "steps": 11, "energy_change_ev": -2.512, "largest_force_left_ev_per_angstrom": 0.048}, "structure_from_the_learned_potential": {"cubic_cell_side_angstrom": 13.816, "positions_angstrom": {"As": [[12.523, 8.895, 10.362], [11.341, 8.198, 12.44], [10.834, 13.591, 2.767], [6.776, 7.554, 6.909], [3.99, 4.603, 7.334], [6.823, 0.264, 1.065], [7.435, 11.678, 0.926], [4.435, 9.816, 5.641], [4.959, 10.174, 8.085], [1.203, 8.682, 4.32], [11.863, 1.942, 2.012], [5.225, 3.006, 2.177], [11.026, 6.388, 8.406], [10.455, 11.81, 6.163], [2.87, 7.909, 6.052], [3.774, 12.239, 8.801]], "Ga": [[4.575, 6.818, 1.311], [3.564, 13.371, 12.718], [11.291, 9.291, 3.558], [8.824, 9.683, 9.003], [4.631, 3.413, 13.61], [2.345, 4.731, 10.724], [11.696, 1.209, 5.923], [12.467, 4.88, 11.501], [1.536, 8.029, 12.603], [0.581, 1.851, 13.12]], "Te": [[9.178, 10.751, 4.146], [0.564, 1.137, 1.84], [5.23, 13.349, 4.694], [5.165, 10.884, 2.005], [10.005, 4.138, 7.529], [8.702, 8.025, 0.966], [0.617, 10.23, 11.558], [3.994, 3.14, 9.528], [3.299, 13.112, 1.491], [7.647, 0.522, 3.641], [8.303, 3.543, 13.296], [10.118, 6.172, 11.228], [5.366, 1.378, 12.09], [12.573, 12.808, 4.728], [12.508, 6.252, 5.809], [5.546, 5.813, 12.879], [8.883, 3.09, 9.856], [2.047, 4.061, 13.289], [6.084, 3.4, 6.251], [12.862, 1.359, 8.255], [2.518, 11.551, 5.019], [11.698, 3.216, 4.297], [1.539, 1.079, 7.133], [3.386, 7.162, 10.905], [6.48, 8.156, 2.716], [10.905, 10.932, 9.955], [9.487, 0.421, 9.484], [11.412, 12.143, 0.633], [1.422, 0.141, 11.39], [12.019, 2.461, 12.262], [1.796, 8.705, 8.309], [7.616, 4.145, 2.136], [7.05, 5.7, 5.023], [2.638, 8.558, 1.093], [2.026, 3.518, 5.894], [7.342, 8.39, 10.745], [1.391, 11.586, 7.697], [13.002, 10.206, 1.768], [4.324, 10.976, 11.843], [9.446, 8.084, 6.971], [0.488, 6.224, 3.627], [0.139, 5.01, 9.417], [5.045, 0.384, 7.324], [6.692, 6.203, 9.137], [9.192, 0.422, 6.588], [13.245, 6.563, 13.424], [9.105, 0.908, 13.727], [12.787, 9.097, 5.845], [10.436, 6.938, 2.795], [7.025, 11.531, 12.119], [7.24, 11.427, 7.862], [3.658, 4.952, 2.928]]}}, "structure_relaxed_by_dft": {"cubic_cell_side_angstrom": 13.816, "positions_angstrom": {"As": [[12.403, 8.921, 10.448], [11.315, 7.828, 12.409], [10.714, 0.183, 2.527], [7.081, 7.713, 6.978], [3.817, 4.513, 7.35], [6.726, 0.469, 0.864], [7.413, 11.886, 0.91], [4.323, 9.981, 5.721], [5.138, 10.144, 8.107], [1.247, 9.14, 4.341], [12.046, 2.239, 1.998], [5.147, 2.95, 2.2], [11.218, 6.269, 8.344], [10.342, 11.907, 6.043], [2.731, 8.065, 6.07], [4.35, 12.328, 8.974]], "Ga": [[4.558, 6.734, 1.413], [3.602, 13.2, 12.709], [11.115, 9.316, 3.425], [8.837, 9.716, 9.321], [4.576, 3.19, 13.614], [2.357, 4.434, 10.719], [11.691, 1.248, 6.048], [12.63, 4.584, 11.239], [1.495, 7.783, 12.632], [0.557, 1.523, 13.198]], "Te": [[9.021, 10.764, 4.144], [0.582, 1.117, 1.984], [5.397, 13.115, 4.81], [5.099, 11.078, 1.884], [9.835, 4.242, 7.345], [8.756, 8.014, 0.893], [0.586, 10.066, 11.697], [4.115, 3.021, 9.484], [3.521, 13.386, 1.492], [7.657, 0.556, 3.819], [8.585, 3.722, 13.539], [10.26, 5.854, 10.891], [5.588, 1.152, 12.174], [12.354, 12.941, 4.535], [12.609, 6.231, 5.338], [5.46, 5.716, 12.902], [8.478, 3.036, 9.443], [2.013, 3.782, 13.234], [6.052, 3.654, 6.28], [12.634, 1.274, 8.443], [2.397, 11.796, 5.632], [11.716, 3.272, 4.409], [1.332, 1.106, 7.227], [3.518, 6.857, 11.158], [6.478, 8.264, 2.451], [10.765, 10.964, 10.577], [9.684, 0.564, 9.473], [11.328, 12.404, 0.51], [1.473, 13.755, 11.41], [12.085, 2.225, 12.124], [1.687, 8.663, 8.384], [7.499, 4.188, 2.185], [6.542, 6.068, 5.05], [2.537, 8.475, 1.143], [2.032, 3.306, 5.787], [7.268, 8.279, 10.819], [1.73, 11.561, 8.304], [12.68, 10.2, 1.52], [4.423, 10.801, 11.91], [9.784, 8.241, 7.298], [0.67, 7.037, 2.871], [0.356, 5.035, 9.195], [4.965, 0.49, 7.27], [6.672, 6.188, 8.982], [9.032, 0.449, 6.461], [13.242, 6.227, 13.291], [9.146, 0.976, 13.717], [12.747, 9.093, 5.637], [10.368, 6.869, 2.888], [7.118, 11.328, 12.12], [7.406, 11.422, 7.982], [3.569, 4.894, 2.959]]}}, "run_times": ["a learned potential's quench at 0.5 K/ps in LAMMPS, 4 melts to a run, 4 runs (400 atoms): 4,059 to 4,099 s each on 4 vCPUs (Intel Xeon).", "a learned potential's quench of 6 small cells in LAMMPS (82 atoms): 199 s on 4 vCPUs (AMD EPYC).", "r²SCAN-D3 relaxation, 6 runs (77 to 82 atoms): 182 to 665 s each on 16 vCPUs (AMD EPYC, Intel Xeon).", "r²SCAN-D3 single point, 6 runs (77 to 82 atoms): 10 to 62 s each on 16 vCPUs (AMD EPYC, Intel Xeon).", "HSE06 single point, 6 runs (77 to 82 atoms): 24 to 109 s each on 16 vCPUs (AMD EPYC, Intel Xeon)."]}